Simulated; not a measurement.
{"material": "C2/m Sb₂AsS₂(20-1) on P4₂/nmc ZrO₂(001)", "family": "junctions of semiconductors and insulators", "design": {"substrate": "ZrO2 P4_2/nmc", "film": "Sb2AsS2", "fit": 1}, "method": "One abrupt interface between two stoichiometric slabs in vacuum, at 0 K, with the film strained to the substrate. Indices are on the axes of each space group's standard setting. Each crystal was relaxed beforehand in r²SCAN+rVV10 in VASP. The learned potential PET-MAD ranked its faces and endings, and with D3 chose the arrangement, and but for magnetic metals and some other magnets set the film's thinning and inner displacements and each slab's far face, which DFT holds as they are. r²SCAN+rVV10 in our DFT code (PAW, 480 eV, dipole correction) relaxed up to 6 Å on each side of the interface, and the same atoms of each slab alone, for up to three pairs of endings. The values are those of the pair with the highest work of separation less the cost of its two cuts, which is the potential's less what the bare slabs gain in DFT. Band edges are those of the unstrained bulk crystals in HSE06, plus any spin–orbit shift from r²SCAN in VASP, lined up by the atoms' potentials in each slab's middle, and followed to the interface along any field there.", "check_against_measurements": {"summary": "The valence offsets were compared with published measurements on 103 pairs, whatever face was measured, and the conduction offsets on 40, many of them derived from measured gaps. They were 0.91 and 0.93 eV off (root mean square). Half of the valence offsets were within 0.38 eV, but 19 missed by over 1 eV, and the worst by 3.9 eV. Sorted afterwards, those with a face that is said to be made neutral by a partly filled plane, or with a warning of a field, did no better than predicting no change, and those with a gap of over 6 eV were about 1.2 eV off. The work and the dipole are unchecked. About a fifth of the library was added after this comparison: most of its magnets, ordered alloys and semimetals, every crystal of over 24 atoms, and those with Pr, Nd or a noble gas.", "properties": {"valence offset": {"bar": "missed, with a mean error in a change of 0.92 eV, against a bar of 0.35 and 1.76 for predicting no change", "least_change_taken_as_resolved": "0.95 eV"}, "conduction offset": {"bar": "missed, with a mean error in a change of 0.70 eV, against a bar of 0.35 and 1.42 for predicting no change", "least_change_taken_as_resolved": "0.95 eV"}}}, "known_limit": "Our DFT code often warns that a k-mesh, which is shifted off Γ, lacks the crystal's symmetry. For 107 bulk crystals with that warning, the HSE06 gaps were within 0.1 eV of VASP's. Its effect on the slabs is untested.", "warnings": ["Nothing tests how far the two crystals would react in time, or whether this interface could be grown. Other faces, endings or oxygen contents can give very different values."], "substrate": {"formula": "ZrO2", "space_group": "P4_2/nmc", "lattice_lengths_A": [3.596, 3.596, 5.201], "face": "(001)", "cells_in_the_ending": 1, "outer_planes_before_relaxing": "O, Zr at 1.0 Å, O at 2.1 Å, O at 2.6 Å", "on_the_relaxed_bare_face": "each element's outermost atom lies at a depth of 0.0 Å for O and 0.9 Å for Zr", "hse06_gap_eV": 5.69, "r2scan_rvv10_gap_without_spin_orbit_coupling_eV": 4.58, "spin_orbit_coupling_included": true, "bare_ionisation_energy_eV": 8.9, "bare_electron_affinity_eV": 3.21}, "film": {"formula": "Sb2AsS2", "space_group": "C2/m", "lattice_lengths_A": [10.871, 3.943, 12.561], "face": "(20-1)", "cells_in_the_ending": 1, "outer_planes_before_relaxing": "Sb₂AsS, S at 0.5 Å, SbAsS₂ at 2.6 Å, Sb at 2.9 Å", "on_the_relaxed_bare_face": "each element's outermost atom lies at a depth of 0.0 Å for Sb, 0.2 Å for S and 0.2 Å for As", "note": "The lattice lengths are the unstrained crystal's, and the bare levels the strained film's.", "hse06_gap_eV": 0.61, "r2scan_rvv10_gap_without_spin_orbit_coupling_eV": 0.35, "spin_orbit_coupling_included": true, "bare_ionisation_energy_eV": 4.51, "bare_electron_affinity_eV": 3.9}, "fit": "2 cells of Sb₂AsS₂(20-1) on 7 of ZrO₂(001), with [010] along [120], in 90.5 Å² and 247 atoms; the film is strained by +2.7% and −2.3% in the plane and +0.0% along its normal", "values": {"valence_offset_eV": 4.35, "conduction_offset_eV": -0.74, "work_of_separation_J_per_m2": 0.36, "shortest_distance_across_A": 2.84, "interface_dipole_eV": -0.04, "alignment": "straddling (type I), with the lower conduction edge in Sb₂AsS₂ and the higher valence edge in Sb₂AsS₂"}, "standard_errors": {}, "definitions": {"valence_offset_eV": "The film's valence edge less the substrate's.", "conduction_offset_eV": "The film's conduction edge less the substrate's.", "work_of_separation_J_per_m2": "The energy to part the interface into two relaxed slabs, with the film still strained.", "shortest_distance_across_A": "The shortest distance between an atom of the substrate and one of the film.", "interface_dipole_eV": "How far joining raises the film's levels against the substrate's, from where a common vacuum level puts them."}, "search": ["the learned potential PET-MAD, with D3's dispersion, relaxed 32 placings, and has a work of separation of 0.44 J/m² for this one", "ZrO₂ ends, before relaxing and in one cell of its face, in O, Zr at 1.0 Å, O at 2.1 Å, O at 2.6 Å", "Sb₂AsS₂ ends, before relaxing and in one cell of its face, in Sb₂AsS, S at 0.5 Å, SbAsS₂ at 2.6 Å, Sb at 2.9 Å"], "other_endings": [], "bonding": "shortest distance across 2.84 Å (Sb–O, the film's atom first); contacts within 1.17 times their covalent radii and 0.7 Å of both atoms' shortest: none", "structure": {"cell_A": [[3.596, 7.192, 0.0], [-10.788, 3.596, 0.0], [0.0, 0.0, 60.48]], "symbols": "O Zr O O Zr O O Zr O O Zr O O Zr O O Zr O O Zr O O Zr O O Zr O O Zr O O Zr O O Zr O O Zr O O Zr O O Zr O O Zr O O Zr O O Zr O O Zr O O Zr O O Zr O O Zr O O Zr O O Zr O O Zr O O Zr O O Zr O O Zr O O Zr O O Zr O O Zr O O Zr O O Zr O O Zr O O Zr O O Zr O O Zr O O Zr O O Zr O O Zr O O Zr O O Zr O O Zr O O Zr O O Zr O O Zr O O Zr O O Zr O O Zr O Sb S As Sb S S Sb As S Sb Sb S As Sb S S Sb As S Sb Sb S As Sb S S Sb As S Sb Sb S As Sb S S Sb As S Sb Sb S As Sb S S Sb As S Sb Sb S As Sb S S Sb As S Sb Sb S As Sb S S Sb As S Sb Sb S As Sb S S Sb As S Sb Sb S As Sb S S Sb As S Sb Sb S As Sb S S Sb As S Sb", "substrate_atoms": 147, "positions_from_the_learned_potential_A": [[-5.41, 3.6, 7.91], [-5.41, 5.4, 8.86], [-7.21, 5.4, 9.8], [-5.41, 3.6, 10.53], [-7.21, 3.6, 11.5], [-7.2, 5.4, 12.51], [-5.4, 3.6, 13.11], [-5.39, 5.39, 14.12], [-7.19, 5.39, 15.16], [-5.39, 3.6, 15.68], [-7.19, 3.6, 16.72], [-7.19, 5.39, 17.76], [-5.39, 3.6, 18.28], [-5.39, 5.39, 19.32], [-7.19, 5.42, 20.36], [-5.41, 3.61, 20.94], [-7.19, 3.57, 21.93], [-7.39, 5.38, 22.92], [-5.58, 3.58, 23.66], [-5.49, 5.39, 24.55], [-7.29, 5.33, 25.52], [-5.41, 7.2, 7.91], [-5.41, 9.0, 8.86], [-7.21, 9.0, 9.8], [-5.41, 7.2, 10.53], [-7.21, 7.19, 11.5], [-7.2, 8.99, 12.51], [-5.4, 7.19, 13.11], [-5.39, 8.99, 14.12], [-7.19, 8.99, 15.16], [-5.39, 7.19, 15.68], [-7.19, 7.19, 16.72], [-7.19, 8.99, 17.76], [-5.39, 7.19, 18.28], [-5.39, 8.99, 19.32], [-7.19, 9.0, 20.35], [-5.4, 7.2, 20.94], [-7.19, 7.18, 21.92], [-7.4, 8.98, 22.91], [-5.62, 7.19, 23.65], [-5.53, 8.97, 24.59], [-7.34, 8.96, 25.52], [-1.82, 3.6, 7.91], [-1.81, 5.4, 8.86], [-3.61, 5.4, 9.8], [-1.81, 3.6, 10.53], [-3.61, 3.6, 11.5], [-3.6, 5.4, 12.51], [-1.8, 3.6, 13.11], [-1.8, 5.39, 14.12], [-3.6, 5.39, 15.16], [-1.8, 3.6, 15.68], [-3.6, 3.6, 16.72], [-3.6, 5.39, 17.76], [-1.8, 3.6, 18.28], [-1.8, 5.39, 19.32], [-3.59, 5.41, 20.36], [-1.81, 3.61, 20.96], [-3.6, 3.59, 21.93], [-3.8, 5.4, 22.93], [-2.01, 3.61, 23.7], [-1.91, 5.4, 24.61], [-3.74, 5.47, 25.55], [-1.82, 7.2, 7.91], [-5.41, 1.8, 8.86], [-3.61, 9.0, 9.8], [-1.81, 7.2, 10.53], [-3.61, 7.19, 11.5], [-3.6, 8.99, 12.51], [-1.8, 7.19, 13.11], [-5.39, 1.8, 14.12], [-3.6, 8.99, 15.16], [-1.8, 7.19, 15.68], [-3.6, 7.19, 16.72], [-3.6, 8.99, 17.76], [-1.8, 7.19, 18.28], [-5.39, 1.8, 19.32], [-3.59, 9.01, 20.36], [-1.81, 7.21, 20.95], [-3.6, 7.19, 21.93], [-3.79, 8.98, 22.93], [-1.99, 7.18, 23.68], [-1.9, 8.98, 24.58], [-3.73, 9.02, 25.55], [-9.01, 3.6, 7.91], [-9.01, 5.4, 8.86], [-0.02, 1.81, 9.8], [-9.01, 3.6, 10.53], [3.58, 7.19, 11.5], [-0.01, 1.8, 12.51], [-8.99, 3.6, 13.11], [-8.99, 5.39, 14.12], [-0.0, 1.8, 15.16], [-8.99, 3.6, 15.68], [0.0, 0.0, 16.72], [-0.0, 1.8, 17.76], [-8.99, 3.6, 18.28], [-8.99, 5.39, 19.32], [0.0, 1.81, 20.36], [-9.0, 3.61, 20.95], [3.59, 7.19, 21.93], [-0.21, 1.79, 22.93], [-9.22, 3.58, 23.68], [-9.07, 5.37, 24.58], [-0.12, 1.78, 25.57], [1.78, 3.6, 7.91], [1.78, 5.4, 8.86], [-0.02, 5.4, 9.8], [1.78, 3.6, 10.53], [-0.02, 3.6, 11.5], [-0.01, 5.4, 12.51], [1.8, 3.6, 13.11], [1.8, 5.39, 14.12], [-0.0, 5.39, 15.16], [1.8, 3.6, 15.68], [-0.0, 3.6, 16.72], [-0.0, 5.39, 17.76], [1.8, 3.6, 18.28], [1.8, 5.39, 19.32], [-0.0, 5.41, 20.36], [1.78, 3.61, 20.95], [0.0, 3.58, 21.93], [-0.18, 5.38, 22.94], [1.59, 3.57, 23.67], [1.68, 5.38, 24.55], [-0.12, 5.42, 25.56], [1.78, 7.2, 7.91], [-1.81, 1.8, 8.86], [-3.61, 1.81, 9.8], [1.78, 7.2, 10.53], [-0.02, 7.19, 11.5], [-3.6, 1.8, 12.51], [1.8, 7.19, 13.11], [-1.8, 1.8, 14.12], [-3.6, 1.8, 15.16], [1.8, 7.19, 15.68], [-0.0, 7.19, 16.72], [-3.6, 1.8, 17.76], [1.8, 7.19, 18.28], [-1.8, 1.8, 19.32], [-3.59, 1.82, 20.36], [1.78, 7.2, 20.94], [0.0, 7.18, 21.93], [-3.77, 1.79, 22.92], [1.59, 7.18, 23.66], [-1.92, 1.79, 24.55], [-3.71, 1.82, 25.52], [-1.42, 4.8, 52.57], [1.94, 5.18, 52.39], [-2.12, 7.4, 52.37], [-6.16, 9.74, 52.38], [-5.48, 7.05, 52.13], [-0.83, 4.38, 50.21], [1.67, 5.31, 49.98], [-2.41, 7.61, 49.97], [-6.44, 9.84, 49.96], [-4.91, 6.63, 49.75], [-0.61, 6.63, 47.22], [0.97, 3.41, 46.98], [-3.1, 5.65, 46.97], [-7.14, 7.94, 46.96], [-4.66, 8.86, 46.7], [-0.03, 6.23, 44.82], [0.65, 3.53, 44.56], [-3.39, 5.83, 44.55], [-7.45, 8.07, 44.54], [-4.08, 8.45, 44.29], [-1.61, 4.88, 41.79], [1.77, 5.26, 41.54], [-2.3, 7.5, 41.53], [-6.34, 9.79, 41.53], [-5.65, 7.11, 41.26], [-1.03, 4.48, 39.38], [1.45, 5.38, 39.12], [-2.59, 7.68, 39.12], [-6.65, 9.93, 39.11], [-5.08, 6.71, 38.86], [-0.81, 6.73, 36.35], [0.77, 3.51, 36.11], [-3.3, 5.76, 36.1], [-7.33, 8.05, 36.09], [-4.85, 8.96, 35.83], [-0.22, 6.33, 33.95], [0.45, 3.63, 33.69], [-3.58, 5.94, 33.68], [-7.65, 8.18, 33.67], [-4.28, 8.56, 33.43], [-1.81, 4.98, 30.88], [1.53, 5.36, 30.69], [-2.52, 7.58, 30.69], [-6.5, 10.01, 30.7], [-5.88, 7.27, 30.32], [-1.27, 4.69, 28.47], [1.1, 5.64, 28.28], [-2.75, 7.85, 28.28], [-6.8, 10.12, 28.28], [-5.17, 6.76, 28.0], [-3.22, 1.2, 52.57], [0.14, 1.58, 52.39], [-3.91, 3.8, 52.37], [-7.96, 6.15, 52.38], [-7.27, 3.45, 52.13], [0.97, 7.98, 50.21], [-0.12, 1.71, 49.98], [-4.21, 4.01, 49.97], [-8.24, 6.25, 49.96], [-6.7, 3.03, 49.75], [-2.41, 3.03, 47.22], [2.76, 7.0, 46.98], [-4.9, 2.06, 46.97], [-8.94, 4.35, 46.96], [-6.45, 5.26, 46.7], [-1.83, 2.63, 44.82], [2.45, 7.12, 44.56], [-5.19, 2.24, 44.55], [-9.25, 4.48, 44.54], [-5.88, 4.86, 44.29], [-3.4, 1.29, 41.79], [-0.03, 1.66, 41.54], [-4.1, 3.91, 41.53], [-8.14, 6.2, 41.53], [-7.45, 3.52, 41.26], [0.77, 8.08, 39.38], [-0.35, 1.78, 39.12], [-4.39, 4.09, 39.12], [-8.45, 6.33, 39.11], [-6.88, 3.11, 38.86], [-2.6, 3.14, 36.35], [2.57, 7.11, 36.11], [-5.09, 2.16, 36.1], [-9.13, 4.45, 36.09], [-6.65, 5.37, 35.83], [-2.02, 2.74, 33.95], [2.25, 7.23, 33.69], [-5.38, 2.34, 33.68], [-9.45, 4.58, 33.67], [-6.07, 4.96, 33.43], [-3.62, 1.35, 30.94], [-0.22, 1.79, 30.76], [-4.3, 3.97, 30.67], [-8.36, 6.4, 30.63], [-7.63, 3.62, 30.54], [0.51, 8.12, 28.55], [-0.37, 1.85, 28.27], [-4.59, 4.14, 28.27], [-8.67, 6.36, 28.21], [-7.18, 3.24, 28.13]], "relaxed_positions_A": [[-5.41, 3.6, 7.91], [-5.41, 5.4, 8.86], [-7.21, 5.4, 9.8], [-5.41, 3.6, 10.53], [-7.21, 3.6, 11.5], [-7.2, 5.4, 12.51], [-5.4, 3.6, 13.11], [-5.39, 5.39, 14.12], [-7.19, 5.39, 15.16], [-5.39, 3.6, 15.68], [-7.19, 3.6, 16.72], [-7.19, 5.39, 17.76], [-5.39, 3.6, 18.28], [-5.39, 5.39, 19.32], [-7.19, 5.4, 20.34], [-5.4, 3.59, 20.93], [-7.19, 3.57, 21.94], [-7.24, 5.37, 22.91], [-5.42, 3.58, 23.64], [-5.44, 5.39, 24.57], [-7.23, 5.29, 25.5], [-5.41, 7.2, 7.91], [-5.41, 9.0, 8.86], [-7.21, 9.0, 9.8], [-5.41, 7.2, 10.53], [-7.21, 7.19, 11.5], [-7.2, 8.99, 12.51], [-5.4, 7.19, 13.11], [-5.39, 8.99, 14.12], [-7.19, 8.99, 15.16], [-5.39, 7.19, 15.68], [-7.19, 7.19, 16.72], [-7.19, 8.99, 17.76], [-5.39, 7.19, 18.28], [-5.39, 8.99, 19.32], [-7.19, 8.98, 20.34], [-5.4, 7.19, 20.93], [-7.19, 7.17, 21.93], [-7.26, 8.97, 22.91], [-5.46, 7.19, 23.64], [-5.47, 8.97, 24.61], [-7.27, 8.98, 25.5], [-1.82, 3.6, 7.91], [-1.81, 5.4, 8.86], [-3.61, 5.4, 9.8], [-1.81, 3.6, 10.53], [-3.61, 3.6, 11.5], [-3.6, 5.4, 12.51], [-1.8, 3.6, 13.11], [-1.8, 5.39, 14.12], [-3.6, 5.39, 15.16], [-1.8, 3.6, 15.68], [-3.6, 3.6, 16.72], [-3.6, 5.39, 17.76], [-1.8, 3.6, 18.28], [-1.8, 5.39, 19.32], [-3.6, 5.39, 20.34], [-1.8, 3.59, 20.94], [-3.6, 3.59, 21.94], [-3.64, 5.4, 22.92], [-1.85, 3.6, 23.65], [-1.86, 5.39, 24.6], [-3.65, 5.43, 25.53], [-1.82, 7.2, 7.91], [-5.41, 1.8, 8.86], [-3.61, 9.0, 9.8], [-1.81, 7.2, 10.53], [-3.61, 7.19, 11.5], [-3.6, 8.99, 12.51], [-1.8, 7.19, 13.11], [-5.39, 1.8, 14.12], [-3.6, 8.99, 15.16], [-1.8, 7.19, 15.68], [-3.6, 7.19, 16.72], [-3.6, 8.99, 17.76], [-1.8, 7.19, 18.28], [-5.39, 1.8, 19.32], [-3.6, 8.99, 20.34], [-1.8, 7.19, 20.94], [-3.59, 7.19, 21.94], [-3.62, 8.97, 22.92], [-1.83, 7.18, 23.65], [-1.83, 8.98, 24.58], [-3.63, 9.01, 25.51], [-9.01, 3.6, 7.91], [-9.01, 5.4, 8.86], [-0.02, 1.81, 9.8], [-9.01, 3.6, 10.53], [3.58, 7.19, 11.5], [-0.01, 1.8, 12.51], [-8.99, 3.6, 13.11], [-8.99, 5.39, 14.12], [0.0, 1.8, 15.16], [-8.99, 3.6, 15.68], [0.0, 0.0, 16.72], [0.0, 1.8, 17.76], [-8.99, 3.6, 18.28], [-8.99, 5.39, 19.32], [-0.0, 1.79, 20.34], [-8.99, 3.59, 20.94], [3.59, 7.17, 21.94], [-0.06, 1.78, 22.92], [-9.06, 3.56, 23.65], [-9.02, 5.36, 24.59], [-0.05, 1.75, 25.53], [1.78, 3.6, 7.91], [1.78, 5.4, 8.86], [-0.02, 5.4, 9.8], [1.78, 3.6, 10.53], [-0.02, 3.6, 11.5], [-0.01, 5.4, 12.51], [1.8, 3.6, 13.11], [1.8, 5.39, 14.12], [0.0, 5.39, 15.16], [1.8, 3.6, 15.68], [0.0, 3.6, 16.72], [0.0, 5.39, 17.76], [1.8, 3.6, 18.28], [1.8, 5.39, 19.32], [-0.0, 5.39, 20.34], [1.79, 3.59, 20.93], [-0.0, 3.58, 21.94], [-0.02, 5.37, 22.91], [1.74, 3.56, 23.65], [1.74, 5.37, 24.56], [-0.06, 5.37, 25.52], [1.78, 7.2, 7.91], [-1.81, 1.8, 8.86], [-3.61, 1.81, 9.8], [1.78, 7.2, 10.53], [-0.02, 7.19, 11.5], [-3.6, 1.8, 12.51], [1.8, 7.19, 13.11], [-1.8, 1.8, 14.12], [-3.6, 1.8, 15.16], [1.8, 7.19, 15.68], [0.0, 7.19, 16.72], [-3.6, 1.8, 17.76], [1.8, 7.19, 18.28], [-1.8, 1.8, 19.32], [-3.6, 1.8, 20.34], [1.79, 7.18, 20.93], [0.0, 7.17, 21.94], [-3.62, 1.79, 22.91], [1.74, 7.17, 23.63], [-1.85, 1.79, 24.55], [-3.62, 1.79, 25.5], [-1.45, 4.84, 52.61], [1.91, 5.22, 52.44], [-2.15, 7.44, 52.42], [-6.2, 9.78, 52.43], [-5.51, 7.09, 52.18], [-0.86, 4.42, 50.26], [1.64, 5.35, 50.03], [-2.45, 7.65, 50.02], [-6.48, 9.88, 50.01], [-4.94, 6.67, 49.8], [-0.65, 6.67, 47.27], [0.93, 3.45, 47.03], [-3.14, 5.69, 47.02], [-7.17, 7.98, 47.01], [-4.69, 8.9, 46.75], [-0.06, 6.27, 44.87], [0.61, 3.57, 44.61], [-3.42, 5.87, 44.6], [-7.49, 8.11, 44.59], [-4.12, 8.49, 44.34], [-1.64, 4.92, 41.84], [1.73, 5.3, 41.59], [-2.34, 7.54, 41.58], [-6.37, 9.83, 41.58], [-5.69, 7.15, 41.31], [-1.06, 4.52, 39.43], [1.41, 5.42, 39.17], [-2.62, 7.72, 39.16], [-6.69, 9.97, 39.16], [-5.11, 6.75, 38.91], [-0.84, 6.77, 36.4], [0.74, 3.55, 36.16], [-3.33, 5.8, 36.15], [-7.37, 8.09, 36.14], [-4.89, 9.0, 35.88], [-0.26, 6.37, 34.0], [0.42, 3.67, 33.74], [-3.62, 5.98, 33.73], [-7.68, 8.22, 33.72], [-4.31, 8.6, 33.47], [-1.86, 5.03, 30.95], [1.52, 5.4, 30.73], [-2.6, 7.63, 30.71], [-6.52, 10.09, 30.73], [-5.89, 7.31, 30.27], [-1.29, 4.73, 28.54], [1.07, 5.71, 28.35], [-2.74, 7.84, 28.28], [-6.84, 10.18, 28.32], [-5.17, 6.77, 27.97], [-3.25, 1.24, 52.61], [0.11, 1.62, 52.44], [-3.95, 3.84, 52.42], [-8.0, 6.19, 52.43], [-7.31, 3.49, 52.18], [0.94, 8.02, 50.26], [-0.16, 1.75, 50.03], [-4.25, 4.05, 50.02], [-8.28, 6.29, 50.01], [-6.74, 3.07, 49.8], [-2.44, 3.07, 47.27], [2.73, 7.04, 47.03], [-4.93, 2.1, 47.02], [-8.97, 4.39, 47.01], [-6.49, 5.3, 46.75], [-1.86, 2.67, 44.87], [2.41, 7.16, 44.61], [-5.22, 2.28, 44.6], [-9.29, 4.52, 44.59], [-5.92, 4.9, 44.34], [-3.44, 1.33, 41.84], [-0.06, 1.7, 41.59], [-4.13, 3.95, 41.58], [-8.17, 6.24, 41.58], [-7.49, 3.56, 41.31], [0.74, 8.12, 39.43], [-0.38, 1.82, 39.17], [-4.42, 4.13, 39.16], [-8.49, 6.37, 39.16], [-6.91, 3.15, 38.91], [-2.64, 3.18, 36.4], [2.53, 7.15, 36.16], [-5.13, 2.2, 36.15], [-9.17, 4.49, 36.14], [-6.68, 5.41, 35.88], [-2.06, 2.78, 34.0], [2.22, 7.27, 33.74], [-5.42, 2.38, 33.73], [-9.48, 4.63, 33.72], [-6.11, 5.0, 33.47], [-3.7, 1.41, 31.02], [-0.24, 1.84, 30.79], [-4.36, 4.03, 30.7], [-8.34, 6.48, 30.64], [-7.64, 3.66, 30.55], [0.47, 8.18, 28.63], [-0.4, 1.91, 28.34], [-4.58, 4.14, 28.27], [-8.7, 6.41, 28.22], [-7.17, 3.25, 28.16]], "largest_force_eV_per_A": 0.047}, "run_times": ["structure search with the learned potential PET-MAD and D3 (247 atoms): 835 s on 16 vCPUs (AMD EPYC).", "r²SCAN+rVV10 potentials and edges of a bulk crystal in our DFT code, 2 runs (6 to 10 atoms): 4 to 7 s each on 16 vCPUs (AMD EPYC).", "HSE06 band edges of a bulk crystal in our DFT code, 2 runs (6 to 10 atoms): 6 to 13 s each on 16 vCPUs (AMD EPYC).", "r²SCAN+rVV10 relaxation of a slab in our DFT code, 3 runs (100 to 247 atoms): 118 to 1,811 s each on 16 vCPUs (Intel Xeon).", "r²SCAN+rVV10 single point of a slab in our DFT code, 3 runs (100 to 247 atoms): 147 to 610 s each on 16 vCPUs (Intel Xeon)."]}